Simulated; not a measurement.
{"material": "amorphous Si₄₈Y₃₁La₁₃Ti₈ oxynitride with 32% N", "family": "silicate, aluminate and oxynitride glasses", "design": {"Al": 0, "Mg": 0, "Sr": 0, "La": 13, "Y": 31, "Sc": 0, "Ta": 0, "Ti": 8, "nitrogen": 32}, "nominal_atomic_percent": {"Si": 18.94, "Y": 12.23, "La": 5.13, "Ti": 3.16, "O": 41.17, "N": 19.37}, "method": "One small cell of this glass, which a learned potential quenched from the melt. r²SCAN in the DFT code relaxed the atoms without spin, in a cell whose volume the potential had set, and HSE06 was run on the result. A gap lies between a cell's highest filled and lowest empty levels at Γ, so tail and defect states count. The formation energy is from the elements' crystals and O₂ and N₂ molecules, with no correction. The quench is many orders of magnitude faster than any real melt's, and the glass has no hydrogen or pores, so a deposited film may be denser or lighter. This composition may crystallise, unmix or lose nitrogen when it is really melted.", "check_against_measurements": "None of these values has been checked against measurements.", "atoms_in_the_cell": {"La": 4, "N": 16, "O": 33, "Si": 15, "Ti": 3, "Y": 10}, "shows_crystalline_order": false, "formation_energy_ev_per_atom": -2.686, "r2scan_gap_ev": 2.327, "hse06_gap_ev": 3.339, "relaxation": {"converged": true, "steps": 8, "energy_change_ev": -0.223, "largest_force_left_ev_per_angstrom": 0.055}, "structure_from_the_learned_potential": {"cubic_cell_side_angstrom": 10.274, "positions_angstrom": {"La": [[4.827, 4.24, 6.856], [8.343, 7.537, 2.29], [10.192, 4.531, 1.126], [5.227, 7.389, 4.897]], "N": [[3.307, 0.8, 0.918], [8.443, 4.212, 6.464], [6.222, 1.694, 2.871], [10.218, 8.776, 8.633], [8.456, 6.18, 4.629], [1.772, 1.373, 9.071], [8.888, 1.382, 5.525], [9.046, 6.861, 7.13], [6.369, 6.312, 6.778], [5.069, 6.017, 9.384], [6.546, 3.661, 9.374], [7.839, 1.814, 0.6], [4.515, 9.694, 2.969], [6.691, 9.841, 4.743], [7.903, 5.347, 1.469], [0.761, 5.592, 5.475]], "O": [[0.696, 6.108, 9.377], [1.64, 1.056, 5.401], [8.22, 1.875, 8.024], [0.131, 6.318, 3.017], [5.922, 7.465, 2.554], [4.795, 8.619, 0.38], [1.495, 8.014, 5.689], [8.055, 9.486, 7.373], [9.323, 9.037, 4.684], [2.929, 1.714, 3.387], [9.719, 3.801, 3.548], [3.275, 3.464, 5.005], [3.433, 6.236, 6.441], [5.445, 5.049, 4.315], [3.19, 3.3, 0.258], [4.934, 8.741, 7.613], [8.726, 0.558, 3.008], [2.973, 6.612, 3.975], [5.371, 4.254, 1.643], [2.403, 4.158, 8.139], [7.553, 7.689, 9.254], [6.423, 2.458, 6.223], [3.362, 2.04, 6.978], [4.509, 0.928, 5.164], [9.346, 3.689, 9.425], [0.978, 2.335, 1.417], [5.18, 0.927, 8.968], [10.246, 7.842, 0.945], [2.27, 7.962, 10.077], [2.33, 5.543, 1.588], [0.626, 2.693, 7.148], [6.94, 9.65, 1.612], [1.699, 9.789, 2.766]], "Si": [[5.525, 0.509, 3.931], [3.092, 0.315, 2.499], [5.474, 8.831, 1.787], [8.294, 0.072, 4.631], [8.038, 2.59, 6.443], [7.478, 0.939, 1.943], [0.665, 7.749, 9.736], [2.189, 1.974, 0.358], [3.09, 1.829, 5.24], [2.086, 2.552, 7.881], [7.91, 5.808, 6.271], [9.912, 5.282, 4.219], [2.207, 6.523, 5.449], [7.989, 2.759, 9.48], [8.679, 8.214, 8.18]], "Ti": [[9.971, 7.537, 5.599], [6.377, 5.099, 0.274], [5.893, 7.314, 8.377]], "Y": [[10.168, 0.581, 7.405], [6.105, 0.367, 7.111], [1.82, 7.612, 2.236], [0.103, 4.772, 7.654], [3.648, 4.487, 3.085], [7.015, 4.082, 3.222], [3.542, 9.768, 9.279], [0.493, 1.566, 3.596], [2.956, 5.53, 9.806], [5.237, 2.193, 0.438]]}}, "structure_relaxed_by_dft": {"cubic_cell_side_angstrom": 10.274, "positions_angstrom": {"La": [[4.828, 4.249, 6.825], [8.323, 7.567, 2.288], [10.212, 4.605, 1.114], [5.205, 7.42, 4.901]], "N": [[3.299, 0.797, 0.918], [8.436, 4.221, 6.48], [6.251, 1.699, 2.89], [10.203, 8.788, 8.666], [8.446, 6.146, 4.61], [1.772, 1.382, 9.082], [8.856, 1.415, 5.532], [9.049, 6.887, 7.078], [6.362, 6.334, 6.728], [5.077, 6.011, 9.33], [6.587, 3.664, 9.382], [7.88, 1.853, 0.65], [4.514, 9.719, 2.984], [6.683, 9.821, 4.764], [7.894, 5.39, 1.442], [0.769, 5.551, 5.463]], "O": [[0.74, 6.106, 9.295], [1.631, 1.055, 5.343], [8.245, 1.896, 8.055], [0.14, 6.392, 3.089], [5.928, 7.498, 2.564], [4.769, 8.615, 0.406], [1.466, 7.945, 5.759], [8.053, 9.516, 7.398], [9.337, 9.079, 4.802], [2.956, 1.752, 3.377], [9.718, 3.819, 3.494], [3.244, 3.484, 5.016], [3.437, 6.234, 6.446], [5.443, 5.02, 4.295], [3.171, 3.311, 0.298], [4.916, 8.734, 7.593], [8.727, 0.49, 3.025], [2.96, 6.616, 3.975], [5.398, 4.239, 1.613], [2.42, 4.122, 8.15], [7.544, 7.619, 9.185], [6.413, 2.462, 6.288], [3.332, 2.005, 6.961], [4.516, 0.942, 5.17], [9.37, 3.726, 9.442], [0.976, 2.347, 1.442], [5.175, 0.912, 8.994], [10.237, 7.683, 0.924], [2.244, 7.976, 10.103], [2.325, 5.55, 1.58], [0.635, 2.668, 7.134], [6.912, 9.675, 1.568], [1.702, 9.809, 2.77]], "Si": [[5.54, 0.517, 3.947], [3.096, 0.339, 2.502], [5.461, 8.858, 1.798], [8.28, 0.072, 4.67], [8.022, 2.604, 6.477], [7.498, 0.933, 1.954], [0.67, 7.719, 9.718], [2.179, 1.972, 0.372], [3.082, 1.838, 5.234], [2.082, 2.532, 7.878], [7.899, 5.806, 6.255], [9.919, 5.269, 4.215], [2.209, 6.499, 5.452], [8.037, 2.771, 9.517], [8.684, 8.227, 8.161]], "Ti": [[9.953, 7.479, 5.539], [6.391, 5.102, 0.241], [5.878, 7.306, 8.335]], "Y": [[10.137, 0.584, 7.436], [6.102, 0.368, 7.149], [1.829, 7.611, 2.217], [0.109, 4.74, 7.633], [3.646, 4.444, 3.066], [7.053, 4.103, 3.179], [3.537, 9.768, 9.297], [0.494, 1.533, 3.556], [2.973, 5.516, 9.788], [5.24, 2.189, 0.459]]}}, "run_times": ["a learned potential's quench at 7 K/ps in LAMMPS, 4 melts to a run, 4 runs (398 to 403 atoms): 3,500 to 3,698 s each on 4 vCPUs (AMD EPYC).", "a learned potential's quench of 6 small cells in LAMMPS (81 atoms): 233 s on 4 vCPUs (AMD EPYC).", "r²SCAN relaxation, 6 runs (79 to 81 atoms): 55 to 120 s each on 16 vCPUs (Intel Xeon).", "r²SCAN single point, 6 runs (79 to 81 atoms): 10 to 19 s each on 16 vCPUs (Intel Xeon).", "HSE06 single point, 6 runs (79 to 81 atoms): 22 to 34 s each on 16 vCPUs (Intel Xeon)."]}